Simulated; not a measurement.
{"formula": "Be3WN4", "space_group": "Pmn2_1", "property": "band gap", "method": {"name": "HSE06, without phonons or spin–orbit coupling, but for the values that name the coupling", "program": "dft", "known_error": "In our tests on crystals other than halides to which it gave 4 to 6 eV, HSE06 missed 14 measured band gaps by 0.4 eV on average, nearly always too narrow, and 28 edges of absorption by as much, either way."}, "notes": ["HSE06's band edges were sought on its k-mesh, at points where the ground state's bands lie at or near their edges, and where its own levels pointed to a narrower gap. So a place that symmetry doesn't fix is usually taken from those bands, and is only rough.", "The change that spin–orbit coupling makes to the gap is from HSE06 made self-consistent with it.", "Coordinates of k are in the reciprocal axes of the conventional cell."], "structure": {"cell": {"a": 5.927, "b": 5.119, "c": 4.691}, "sites": [["Be", "2a", 0, 0.1847, 0], ["Be", "4b", 0.248, 0.3398, 0.4988], ["W", "2a", 0, 0.8352, 0.4933], ["N", "2a", 0, 0.1823, 0.3742], ["N", "2a", 0, 0.836, 0.8894], ["N", "4b", 0.241, 0.3397, 0.8735]], "relaxed_in": "r²SCAN", "starting_structure": "a guess, made by putting other elements into another crystal's structure, and relaxing or resizing it with learned potentials"}, "values": {"band_gap_eV": 4.11, "gap_type": "indirect", "valence_top_at": "near k = (0, 0.37, 0)", "conduction_bottom_at": "near k = (0.2, 0, 0)", "least_direct_gap_eV": 4.48, "least_direct_gap_at": "near k = (0, 0.29, 0)", "band_gap_with_spin_orbit_eV": 4.09, "least_direct_gap_with_spin_orbit_eV": 4.41}, "ground_state": {"method": "r²SCAN", "program": "dft", "energy_above_hull_meV_per_atom": 0, "band_gap_eV": 3.34, "band_gap_with_spin_orbit_eV": 3.31, "magnetic_order": "none"}, "run_times": {"this_property": ["HSE06 single point with band energies, 2 runs (16 atoms): 8 s (36 k-points, bands at 3 k-points) and 12 s (32 k-points, bands at 7 k-points) on 16 vCPUs (AMD EPYC).", "HSE06+SOC single point with band energies (16 atoms, 36 k-points, bands at 3 k-points): 56 s on 16 vCPUs (AMD EPYC).", "Together these used 20 vCPU-minutes."]}}